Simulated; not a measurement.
{"series": "Selective deposition: Ti(NMe₂)₄ [tetrakis(dimethylamido)titanium] on a layer of SiMe₂(NMe₂)₂ [bis(dimethylamino)dimethylsilane] on each surface", "what_changes": "the surface", "about": "These values are gathered from the members' own records, and the series may have further members that aren't given here. A pair of members is compared in the methods that have both. The methods disagree on it if two put it in opposite orders, each by more than any stated margin, and it's otherwise too close to tell if one is within that margin. Signs are counted likewise. A percentage is null where the mean size is within the margin. Agreement between methods doesn't show that they're right.", "quantities": [{"quantity": "the whole precursor's adsorption energy on the full layer, in eV", "methods_and_checks": ["Plane-wave PAW DFT on slabs in the DFT code. Learned potentials proposed the structures, r²SCAN+rVV10 converged them, and any other method is a single point on those. Energies have no zero-point terms. Each member has the fastest of its searched reactions, by transition-state theory at 250 °C and 10 Pa, so the sort can change along the series. A product can fall back until its by-product leaves, or until a further step uses it up, which is assumed to take a second. An H atom that splits off an arriving molecule on a metal is assumed not to return. The layer is one packing in a small periodic cell, on an ideal slab, and a missing molecule repeats in every cell. A real layer has a range of gaps, and boundaries and dirt, and can spread aside to make room. A co-reactant can also change it, as by hydrolysing a silane's remaining ligands. So these numbers don't say whether a real film grows. No barrier in a layer has been checked against a measurement. Forty cases on layers were searched again, from another seed and with twice the effort. In r²SCAN+rVV10, 76 bound states moved by 0.06 eV on average (5% of the binding), and three were lower by 0.2 to 0.9 eV. 126 reactions' tops moved by 0.15 eV (13% of their mean distance from the gas's level): 12 were lower by 0.2 to 1.3 eV, and 14 higher by 0.2 to 1.0. So the fastest rate at 250 °C moved over a hundredfold on 17 of 75 faces. Both searches share their potentials and their rules for sites, and can miss the same path. These are calculated steps on ideal slabs, and no forecast of whether or where a film grows, even where the methods agree. A rule that we built on such steps called 22 of 50 published cases of selective deposition rightly (44%), where always saying “no selectivity” gets 25."], "members": [{"member": "amorphous SiO₂ with 4.1 OH per nm²", "r²SCAN+rVV10": -0.71, "rev-vdW-DF2": -0.63, "optB88-vdW": -0.97, "HSE06-D3(BJ)": -0.77, "ωB97M-V": -0.8}, {"member": "amorphous TiO₂ with 4.1 OH per nm²", "r²SCAN+rVV10": -0.87, "rev-vdW-DF2": -0.77, "optB88-vdW": -1.16, "HSE06-D3(BJ)": -0.99}, {"member": "bare Ru(0001)", "rev-vdW-DF2": -0.54, "optB88-vdW": -0.84}]}, {"quantity": "the energy of the fastest reaction's top on the full layer, from the reactants, in eV", "methods_and_checks": ["Plane-wave PAW DFT on slabs in the DFT code. Learned potentials proposed the structures, r²SCAN+rVV10 converged them, and any other method is a single point on those. Energies have no zero-point terms. Each member has the fastest of its searched reactions, by transition-state theory at 250 °C and 10 Pa, so the sort can change along the series. A product can fall back until its by-product leaves, or until a further step uses it up, which is assumed to take a second. An H atom that splits off an arriving molecule on a metal is assumed not to return. The layer is one packing in a small periodic cell, on an ideal slab, and a missing molecule repeats in every cell. A real layer has a range of gaps, and boundaries and dirt, and can spread aside to make room. A co-reactant can also change it, as by hydrolysing a silane's remaining ligands. So these numbers don't say whether a real film grows. No barrier in a layer has been checked against a measurement. Forty cases on layers were searched again, from another seed and with twice the effort. In r²SCAN+rVV10, 76 bound states moved by 0.06 eV on average (5% of the binding), and three were lower by 0.2 to 0.9 eV. 126 reactions' tops moved by 0.15 eV (13% of their mean distance from the gas's level): 12 were lower by 0.2 to 1.3 eV, and 14 higher by 0.2 to 1.0. So the fastest rate at 250 °C moved over a hundredfold on 17 of 75 faces. Both searches share their potentials and their rules for sites, and can miss the same path. These are calculated steps on ideal slabs, and no forecast of whether or where a film grows, even where the methods agree. A rule that we built on such steps called 22 of 50 published cases of selective deposition rightly (44%), where always saying “no selectivity” gets 25."], "members": [{"member": "amorphous SiO₂ with 4.1 OH per nm²", "note": "O–H* + Ti(NMe₂)₄ → O–Ti(NMe₂)₃* + HNMe₂.", "r²SCAN+rVV10": -0.23, "rev-vdW-DF2": 0.02, "optB88-vdW": -0.4, "HSE06-D3(BJ)": -0.07, "ωB97M-V": -0.35}, {"member": "amorphous TiO₂ with 4.1 OH per nm²", "note": "O–H* + Ti(NMe₂)₄ → O–Ti(NMe₂)₃* + HNMe₂.", "r²SCAN+rVV10": -0.51, "rev-vdW-DF2": -0.27, "optB88-vdW": -0.79, "HSE06-D3(BJ)": -0.47}, {"member": "bare Ru(0001)", "note": "Ti(NMe₂)₄ → C₈H₂₃N₄Ti* + H*, by C–H scission. Somewhere on its path inhibitors have moved across the face, with no barrier calculated for that.", "r²SCAN+rVV10": 0.52, "rev-vdW-DF2": 0.85, "optB88-vdW": 0.52}], "agreement": {"margin": 0.1, "all methods": {"on_each_member's_sign": {"agree": 2, "disagree": 0, "too_close_to_tell": 1}, "on_each_pair's_order": {"agree": 3, "disagree": 0}}, "rev-vdW-DF2 against r²SCAN+rVV10": {"on_each_member's_sign": {"agree": 2, "disagree": 0, "too_close_to_tell": 1}, "on_each_pair's_order": {"agree": 3, "disagree": 0}, "mean_difference": 0.273, "mean_absolute_difference_as_percent_of_the_mean_size": 65.1, "mean_absolute_difference_in_changes_between_members_as_percent_of_their_mean_size": 8.7}, "optB88-vdW against r²SCAN+rVV10": {"on_each_member's_sign": {"agree": 3, "disagree": 0}, "on_each_pair's_order": {"agree": 3, "disagree": 0}, "mean_difference": -0.15, "mean_absolute_difference_as_percent_of_the_mean_size": 35.7, "mean_absolute_difference_in_changes_between_members_as_percent_of_their_mean_size": 27.2}, "HSE06-D3(BJ) against r²SCAN+rVV10": {"on_each_member's_sign": {"agree": 1, "disagree": 0, "too_close_to_tell": 1}, "on_each_pair's_order": {"agree": 1, "disagree": 0}, "mean_difference": 0.1, "mean_absolute_difference_as_percent_of_the_mean_size": 27.0, "mean_absolute_difference_in_changes_between_members_as_percent_of_their_mean_size": 42.9}}}, {"quantity": "the whole precursor's adsorption energy on the layer with one molecule missing, in eV", "methods_and_checks": ["Plane-wave PAW DFT on slabs in the DFT code. Learned potentials proposed the structures, r²SCAN+rVV10 converged them, and any other method is a single point on those. Energies have no zero-point terms. Each member has the fastest of its searched reactions, by transition-state theory at 250 °C and 10 Pa, so the sort can change along the series. A product can fall back until its by-product leaves, or until a further step uses it up, which is assumed to take a second. An H atom that splits off an arriving molecule on a metal is assumed not to return. The layer is one packing in a small periodic cell, on an ideal slab, and a missing molecule repeats in every cell. A real layer has a range of gaps, and boundaries and dirt, and can spread aside to make room. A co-reactant can also change it, as by hydrolysing a silane's remaining ligands. So these numbers don't say whether a real film grows. No barrier in a layer has been checked against a measurement. Forty cases on layers were searched again, from another seed and with twice the effort. In r²SCAN+rVV10, 76 bound states moved by 0.06 eV on average (5% of the binding), and three were lower by 0.2 to 0.9 eV. 126 reactions' tops moved by 0.15 eV (13% of their mean distance from the gas's level): 12 were lower by 0.2 to 1.3 eV, and 14 higher by 0.2 to 1.0. So the fastest rate at 250 °C moved over a hundredfold on 17 of 75 faces. Both searches share their potentials and their rules for sites, and can miss the same path. These are calculated steps on ideal slabs, and no forecast of whether or where a film grows, even where the methods agree. A rule that we built on such steps called 22 of 50 published cases of selective deposition rightly (44%), where always saying “no selectivity” gets 25."], "members": [{"member": "amorphous SiO₂ with 4.1 OH per nm²", "r²SCAN+rVV10": -0.76, "rev-vdW-DF2": -0.65, "optB88-vdW": -1.03, "HSE06-D3(BJ)": -0.81, "ωB97M-V": -0.85}, {"member": "amorphous TiO₂ with 4.1 OH per nm²", "r²SCAN+rVV10": -1.61, "rev-vdW-DF2": -1.23, "optB88-vdW": -1.72, "HSE06-D3(BJ)": -1.63}, {"member": "bare Ru(0001)", "note": "It binds more strongly beyond a barrier to its entry.", "r²SCAN+rVV10": -1.19, "rev-vdW-DF2": -1.0, "optB88-vdW": -1.33}], "agreement": {"margin": 0.1, "all methods": {"on_each_member's_sign": {"agree": 3, "disagree": 0}, "on_each_pair's_order": {"agree": 3, "disagree": 0}}, "rev-vdW-DF2 against r²SCAN+rVV10": {"on_each_member's_sign": {"agree": 3, "disagree": 0}, "on_each_pair's_order": {"agree": 3, "disagree": 0}, "mean_difference": 0.227, "mean_absolute_difference_as_percent_of_the_mean_size": 19.1, "mean_absolute_difference_in_changes_between_members_as_percent_of_their_mean_size": 31.8}, "optB88-vdW against r²SCAN+rVV10": {"on_each_member's_sign": {"agree": 3, "disagree": 0}, "on_each_pair's_order": {"agree": 3, "disagree": 0}, "mean_difference": -0.173, "mean_absolute_difference_as_percent_of_the_mean_size": 14.6, "mean_absolute_difference_in_changes_between_members_as_percent_of_their_mean_size": 18.8}, "HSE06-D3(BJ) against r²SCAN+rVV10": {"on_each_member's_sign": {"agree": 2, "disagree": 0}, "on_each_pair's_order": {"agree": 1, "disagree": 0}, "mean_difference": -0.035, "mean_absolute_difference_as_percent_of_the_mean_size": 3.0, "mean_absolute_difference_in_changes_between_members_as_percent_of_their_mean_size": 3.5}}}, {"quantity": "the energy of the fastest reaction's top on the layer with one molecule missing, from the reactants, in eV", "methods_and_checks": ["Plane-wave PAW DFT on slabs in the DFT code. Learned potentials proposed the structures, r²SCAN+rVV10 converged them, and any other method is a single point on those. Energies have no zero-point terms. Each member has the fastest of its searched reactions, by transition-state theory at 250 °C and 10 Pa, so the sort can change along the series. A product can fall back until its by-product leaves, or until a further step uses it up, which is assumed to take a second. An H atom that splits off an arriving molecule on a metal is assumed not to return. The layer is one packing in a small periodic cell, on an ideal slab, and a missing molecule repeats in every cell. A real layer has a range of gaps, and boundaries and dirt, and can spread aside to make room. A co-reactant can also change it, as by hydrolysing a silane's remaining ligands. So these numbers don't say whether a real film grows. No barrier in a layer has been checked against a measurement. Forty cases on layers were searched again, from another seed and with twice the effort. In r²SCAN+rVV10, 76 bound states moved by 0.06 eV on average (5% of the binding), and three were lower by 0.2 to 0.9 eV. 126 reactions' tops moved by 0.15 eV (13% of their mean distance from the gas's level): 12 were lower by 0.2 to 1.3 eV, and 14 higher by 0.2 to 1.0. So the fastest rate at 250 °C moved over a hundredfold on 17 of 75 faces. Both searches share their potentials and their rules for sites, and can miss the same path. These are calculated steps on ideal slabs, and no forecast of whether or where a film grows, even where the methods agree. A rule that we built on such steps called 22 of 50 published cases of selective deposition rightly (44%), where always saying “no selectivity” gets 25."], "members": [{"member": "amorphous SiO₂ with 4.1 OH per nm²", "note": "O–H* + Ti(NMe₂)₄ → O–Ti(NMe₂)₃* + HNMe₂. ", "rev-vdW-DF2": -0.56, "optB88-vdW": -0.98, "HSE06-D3(BJ)": -0.71, "ωB97M-V": -0.74}, {"member": "amorphous TiO₂ with 4.1 OH per nm²", "note": "O–H* + Ti(NMe₂)₄ → O–Ti(NMe₂)₃* + HNMe₂.", "r²SCAN+rVV10": -0.83, "rev-vdW-DF2": -0.59, "optB88-vdW": -1.07, "HSE06-D3(BJ)": -0.86}, {"member": "bare Ru(0001)", "note": "Ti(NMe₂)₄ → C₈H₂₃N₄Ti* + H*, by C–H scission.", "r²SCAN+rVV10": -0.63, "rev-vdW-DF2": -0.39, "optB88-vdW": -0.63}]}]}